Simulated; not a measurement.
{"property": "segregation of a dopant, solute or vacancy to a planar fault", "host": "Pt", "host_structure": "fcc", "fault": "top of the slip by 1/6[1 1 -2] on (1 1 1)", "guest": "Cu on a site of Pt", "series": ["Guests on sites of Pt at the top of the slip by 1/6[1 1 -2] on (1 1 1) in fcc Pt"], "definition": "A segregation energy is that of the cell with the guest at a site, less that with it at the reference, 10.3 Å from the fault's middle. A negative one means that the fault binds the guest. The crystal has slipped by 0.88 of the vector, where its energy is highest, so a negative one lowers the barrier to slip.", "method": "r²SCAN, with plane waves and PAW, in a fixed periodic cell of 120 sites, in which the faults lie 23 Å apart and the guest 9.7 Å from its images. The learned potential PET-MAD, which knows no charge, relaxed 15 starts, with the guest or its neighbours pushed off each site. r²SCAN relaxed every atom, from each ideal site, keeping each start's symmetry, with each atomic plane's centre held sideways. The plane waves faded out smoothly about a cutoff of 570 eV, with Gaussian smearing of 0.2 eV, and energies are taken to zero width. It was relaxed on 4×4×1 k-points, and its energy is on 7×7×2. The DFT code's search for lower electronic states ran on each final structure, on the coarser mesh, and included magnetic ones. PBEsol and RPBE repeated the main sites as single points on r²SCAN's structures, at 360 and 360 eV. The structures were scaled by 0.994 for PBEsol and 1.013 for RPBE, which brings the pure host to that functional's own volume. There is no spin–orbit coupling, and no vibration or temperature. Neighbours are listed out to 3.40 Å, or to 1.22 times the nearest one's distance if that is more.", "known_errors": "These segregation energies haven't been checked against measurements. Wider or longer cells, or denser k-meshes, moved the energies of ten substitutional solutes in nonmagnetic elemental metals by 0.005 eV (5%) on average, and at most by 0.02. Larger cells weren't tried in compounds. A search with three times the starts and no symmetry changed one of 13 cases drawn at random, none of them an interstitial, by over 0.01 eV. That was Ni in TiN, by 0.06, which can leave its site in several directions. A metal's expansion is an estimate, corrected by the finer mesh's stress and a guessed stiffness, and can differ by 0.05 Å from its relaxed structure's.", "segregation_energy_on_the_site_nearest_the_fault's_middle_eV": {"r2SCAN": 0.065, "PBEsol": 0.046, "RPBE": 0.039}, "agreement": "The methods agree on the sign. They span 0.026, or 52% of their mean size.", "lowest_site_near_the_fault": {"height_ang": -5.74, "segregation_energy_eV": {"r2SCAN": -0.023, "PBEsol": -0.015, "RPBE": -0.015}}, "sites": [{"height_ang": -1.17, "segregation_energy_eV": {"r2SCAN": 0.065, "PBEsol": 0.046, "RPBE": 0.039}, "r2SCAN": {"without_the_guest": {"neighbours_ang": "8 Pt at 2.787, 3 Pt at 2.806, 1 Pt at 2.950", "bader_charge_e": -0.01}, "neighbours_ang": "2 Pt at 2.735, 4 Pt at 2.747, 2 Pt at 2.758, 3 Pt at 2.765, 1 Pt at 2.895", "move_off_the_site_ang": 0.02, "bader_charge_e": 0.48, "segregation_on_the_coarser_mesh_eV": 0.067}}, {"height_ang": -3.47, "segregation_energy_eV": {"r2SCAN": -0.021, "PBEsol": -0.02, "RPBE": -0.02}, "r2SCAN": {"without_the_guest": {"neighbours_ang": "3 Pt at 2.782, 6 Pt at 2.787, 3 Pt at 2.806", "bader_charge_e": 0.01}, "neighbours_ang": "4 Pt at 2.745, 5 Pt at 2.751, 2 Pt at 2.754, 1 Pt at 2.759", "move_off_the_site_ang": 0.02, "bader_charge_e": 0.49, "segregation_on_the_coarser_mesh_eV": -0.022}}, {"height_ang": -5.74, "segregation_energy_eV": {"r2SCAN": -0.023, "PBEsol": -0.015, "RPBE": -0.015}, "r2SCAN": {"without_the_guest": {"neighbours_ang": "6 Pt at 2.784, 6 Pt at 2.787", "bader_charge_e": 0.0}, "neighbours_ang": "6 Pt at 2.736, 6 Pt at 2.749", "move_off_the_site_ang": 0.01, "bader_charge_e": 0.49, "segregation_on_the_coarser_mesh_eV": -0.027}}, {"height_ang": -8.01, "segregation_energy_eV": {"r2SCAN": -0.007}, "r2SCAN": {"without_the_guest": {"neighbours_ang": "12 Pt at 2.786", "bader_charge_e": 0.0}, "neighbours_ang": "6 Pt at 2.741, 6 Pt at 2.750", "move_off_the_site_ang": 0.0, "bader_charge_e": 0.48, "segregation_on_the_coarser_mesh_eV": -0.014}}, {"height_ang": -10.29, "role": "the reference", "stands_at_eV": 0.0, "r2SCAN": {"without_the_guest": {"neighbours_ang": "12 Pt at 2.787", "bader_charge_e": 0.0}, "neighbours_ang": "6 Pt at 2.742, 6 Pt at 2.750", "move_off_the_site_ang": 0.0, "bader_charge_e": 0.48}}], "change_in_the_fault's_energy_for_each_percent_of_those_sites_mJ_per_m2": {"about": "It's an estimate for dilute guests spread at random, with no segregation. One part sums the energies on the 6 atomic planes of Pt nearest the fault, and is uncertain by about 1.0, from the reference alone. The other is from the fault's own stress, as each per cent changes the lattice by −0.07%, taken as alike along all axes.", "r2SCAN": -2.1, "its_parts": {"from_the_sites": 1.0, "from_the_lattice": -3.1}}, "relaxation_volume_at_the_reference_from_the_cell's_pressure_r2SCAN_ang3": -3.2, "clean_fault_r2SCAN": {"energy_mJ_per_m2": 338, "expansion_along_the_normal_ang": 0.09, "volume_for_each_site_ang3": 15.37}, "perfect_crystal_r2SCAN": {"space_group": "Fm-3m (225)", "unstrained_cell_to_which_the_indices_refer": {"a_ang": 3.942, "b_ang": 3.942, "c_ang": 3.942, "alpha": 90.0, "beta": 90.0, "gamma": 90.0}, "bulk_modulus_at_fixed_shape_and_sites_GPa": 271}, "structures_r2SCAN": {"about": "The atoms are those nearest the guest, in Å from it, with z along the fault's normal.", "cell_ang": [[8.361, -4.827, 0.0], [0.0, 9.655, 0.0], [-0.167, 1.513, 22.847]], "at_a_height_of_-1.17_ang": ["Cu 0.000 0.000 0.000", "Pt -0.151 1.511 2.275", "Pt 1.235 -0.889 2.273", "Pt -1.374 2.375 -0.016", "Pt 1.371 -2.380 -0.018", "Pt -2.747 0.010 -0.019", "Pt -1.362 -2.387 -0.020", "Pt 1.388 2.382 -0.010", "Pt 2.760 0.008 -0.011", "Pt -1.367 -0.792 -2.268", "Pt 0.008 1.588 -2.264", "Pt 1.380 -0.791 -2.264", "Pt -1.541 -0.892 2.283", "Pt 2.639 1.521 2.316", "Pt -2.796 1.619 -2.309", "Pt 0.005 -3.235 -2.310", "Pt 2.808 1.620 -2.306", "Pt -2.959 1.512 2.311", "Pt -0.167 -3.322 2.311", "Pt -0.158 -0.094 4.583", "Pt 1.230 3.920 2.315", "Pt 4.012 -0.897 2.313", "Pt -1.564 3.911 2.310", "Pt 2.607 -3.312 2.309", "Pt -4.165 -2.406 -0.023", "Pt 0.006 4.819 -0.021", "Pt 4.180 -2.407 -0.023", "Pt -4.160 -0.791 -2.314", "Pt -1.386 0.806 -4.551", "Pt 1.398 0.805 -4.548"], "at_the_reference": ["Cu 0.000 0.000 0.000", "Pt 1.373 0.792 2.237", "Pt 1.374 -0.794 -2.237", "Pt -1.374 0.791 2.238", "Pt -1.374 -0.794 -2.236", "Pt -0.001 1.586 -2.237", "Pt -0.001 -1.587 2.237", "Pt 1.374 2.381 0.002", "Pt 2.749 -0.001 0.001", "Pt -2.750 -0.001 0.001", "Pt -1.375 2.381 0.002", "Pt -1.376 -2.383 0.001", "Pt 1.374 -2.383 0.001", "Pt 2.798 1.616 -2.267", "Pt -2.799 1.616 -2.267", "Pt 0.000 3.232 2.268", "Pt -0.001 -3.234 -2.267", "Pt 2.799 -1.617 2.268", "Pt -2.800 -1.617 2.268", "Pt 0.000 1.607 4.521", "Pt 1.391 -0.805 4.521", "Pt -1.393 -0.805 4.521", "Pt 1.392 0.803 -4.523", "Pt 0.000 -1.608 -4.523", "Pt -1.393 0.803 -4.523", "Pt 4.164 0.792 2.266", "Pt -1.397 4.003 -2.265", "Pt 2.768 3.210 2.266", "Pt 4.165 -0.793 -2.266", "Pt -4.165 0.792 2.266"]}, "run_times": ["r²SCAN relaxation of the perfect crystal, in the DFT code (1 atoms): 16 s on 8 vCPUs (AMD EPYC).", "r²SCAN single points of the perfect crystal, in the DFT code (10 atoms): 279 s on 8 vCPUs (AMD EPYC).", "r²SCAN relaxations and single points along a slip, in the DFT code, 2 runs (10 atoms): 552 to 7,448 s each on 16 vCPUs (Intel Xeon, Intel Xeon 6975P-C).", "a search of a guest's sites and forms on the learned potential PET-MAD (120 atoms): 45 s on 16 vCPUs (Intel Xeon).", "r²SCAN runs of the wide cell without a guest, in the DFT code, 2 runs (120 atoms): 308 to 2,115 s each on 16 vCPUs (Intel Xeon 6975P-C).", "r²SCAN relaxation and single point of a guest at one site, in the DFT code, 4 runs (120 atoms): 1,788 to 2,534 s each on 32 vCPUs (AMD EPYC, AMD EPYC 9755).", "r²SCAN relaxation and single point of a guest at one site, in the DFT code (120 atoms): 90 s on one H100.", "PBEsol search for the perfect crystal's volume, in the DFT code (1 atoms): 5 s on 8 vCPUs (AMD EPYC).", "PBEsol single points on r²SCAN's structures, in the DFT code, 4 runs (120 atoms): 1,022 to 3,701 s each on 16 vCPUs (Intel Xeon, Intel Xeon 6975P-C).", "RPBE search for the perfect crystal's volume, in the DFT code (1 atoms): 5 s on 8 vCPUs (AMD EPYC).", "RPBE single points on r²SCAN's structures, in the DFT code, 4 runs (120 atoms): 963 to 2,747 s each on 16 vCPUs (AMD EPYC, AMD EPYC 9755, Intel Xeon)."]}